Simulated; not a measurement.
{"formula": "CoPS", "space_group": "Pbca", "property": "lattice thermal conductivity", "of": {"temperature_K": 600}, "method": {"name": "the phonons' Boltzmann equation with three-phonon, four-phonon and isotope scattering, and wave-like tunnelling between branches, on forces from r²SCAN", "program": "The DFT code, phono3py 4.13 and FourPhonon 1.3, with our own scripts for the force constants", "known_error": "In our test of r²SCAN near 300 K on 44 crystals that are bonded in three dimensions, it lay typically 13% above single crystals' measured values and 50% above polycrystals', and one in ten was off by a factor of 2."}, "notes": ["The conductivity is a mean over directions, for the perfect lattice as it is at 0 K, whether or not that survives to this temperature.", "The force constants were fitted to the forces in 58 randomly displaced supercells, with Born charges found by perturbation theory with r²SCAN.", "The strongest bonds set the cubic forces' share, which says little of a loosely held atom.", "The carriers' medians are weighted by the heat that each mode carries, and that of the free path needn't be the product of the other two. These medians follow whichever modes still carry the heat, so more scattering can raise them.", "Branches are counted from the lowest at each wavevector.", "The phonons' mesh has 405 wavevectors, and a listed mode's share of the heat is that of all its equivalent wavevectors together. The modes nearest Γ also stand for the longer waves that the mesh misses, so their shares, and those of the lowest frequencies, depend on the mesh.", "Tunnelling between branches is in the conductivity, and is left out of the shares of the heat and of the medians.", "The grains' walls are taken to scatter every phonon. The values by axis within one grain include tunnelling.", "The crystal is taken as perfectly ordered, and any mixing of its elements on one kind of site, as in a solid solution, would usually lower the conductivity, and greatly if their masses differ widely.", "Wavevectors q are in the reciprocal axes of the conventional cell.", "The remaining notes are on the crystal's structure and ground state.", "The gap in r²SCAN is typically 20 to 30% too narrow, by our tests."], "values": {"conductivity_W_per_m_K": 18, "conductivity_by_axis_W_per_m_K": {"a": 19, "b": 19, "c": 16}, "isotopically_pure_conductivity_W_per_m_K": 18, "conductivity_in_100_nm_grains_W_per_m_K": 13, "conductivity_by_axis_within_one_100_nm_grain_W_per_m_K": {"a": 13, "b": 13, "c": 11}, "frequency_below_which_heat_is_carried_in_100_nm_grains_cm-1": {"50%": 158, "90%": 266}, "percent_of_heat_by_the_lowest_three_branches_in_100_nm_grains": 44, "lattice_thermal_diffusivity_mm2_per_s": 6.1, "isochoric_heat_capacity_MJ_per_m3_K": 2.95, "heat_carriers": {"median_free_path_nm": 31, "median_speed_km_per_s": 4.3, "median_lifetime_ps": 7.9, "percent_of_heat_capacity_that_carries_half_the_heat": 2.8}, "frequency_below_which_heat_is_carried_cm-1": {"50%": 139, "90%": 246}, "percent_of_heat_by_frequency_cm-1": {"0 to 50": 8, "50 to 100": 23, "100 to 150": 24, "150 to 200": 24, "200 to 250": 12, "250 to 300": 6, "over 300": 4}, "percent_of_heat_by_branch": {"1": 22, "2": 15, "3": 17, "4": 6, "5": 7, "6": 5, "7 to 72": 28}, "modes_that_carry_the_most_heat": [{"branch": 3, "at": "q = (1/9, 1/9, 1/5)", "equivalent_wavevectors": 8, "frequency_cm-1": 87, "speed_km_per_s": 7.4, "lifetime_ps": 15, "percent_of_heat": 1.7}, {"branch": 3, "at": "q = (1/9, 0, 1/5)", "equivalent_wavevectors": 4, "frequency_cm-1": 74, "speed_km_per_s": 7.8, "lifetime_ps": 18, "percent_of_heat": 1.2}, {"branch": 1, "at": "q = (0, 0, 1/5)", "equivalent_wavevectors": 2, "frequency_cm-1": 27, "speed_km_per_s": 4.4, "lifetime_ps": 97, "percent_of_heat": 1.2}, {"branch": 3, "at": "q = (1/9, 0, 0)", "equivalent_wavevectors": 2, "frequency_cm-1": 60, "speed_km_per_s": 8.6, "lifetime_ps": 21, "percent_of_heat": 1.1}, {"branch": 1, "at": "q = (0, 1/9, 0)", "equivalent_wavevectors": 2, "frequency_cm-1": 30, "speed_km_per_s": 4.4, "lifetime_ps": 79, "percent_of_heat": 1.1}, {"branch": 3, "at": "q = (1/9, 1/9, 0)", "equivalent_wavevectors": 4, "frequency_cm-1": 76, "speed_km_per_s": 7.7, "lifetime_ps": 15, "percent_of_heat": 1.1}, {"branch": 3, "at": "q = (0, 1/9, 1/5)", "equivalent_wavevectors": 4, "frequency_cm-1": 70, "speed_km_per_s": 7.4, "lifetime_ps": 17, "percent_of_heat": 1.1}, {"branch": 1, "at": "q = (1/9, 0, 0)", "equivalent_wavevectors": 2, "frequency_cm-1": 33, "speed_km_per_s": 4.7, "lifetime_ps": 59, "percent_of_heat": 0.9}], "heat_capacity_weighted_anharmonic_linewidth_percent_of_frequency": 0.43, "cubic_forces_at_classical_thermal_displacements_percent_of_harmonic": 16, "four_phonon_percent_of_heat_carrying_phonons_scattering": 7, "tunnelling_percent_of_conductivity": 2}, "structure": {"cell": {"a": 5.404, "b": 5.462, "c": 10.826}, "sites": [["Co", "8c", 0.0051, 0.1845, 0.1256], ["P", "8c", 0.1204, 0.6862, 0.5684], ["S", "8c", 0.1156, 0.0767, 0.3233]], "relaxed_in": "r²SCAN", "starting_structure": "a guess, made by putting other elements into another crystal's structure, and relaxing or resizing it with learned potentials"}, "ground_state": {"method": "r²SCAN", "program": "dft", "energy_above_hull_meV_per_atom": 0, "magnetic_order": "none"}, "notes_on_the_results": {"notes": ["The conductivity would be 10% higher without four-phonon scattering, and unchanged in the relaxation-time approximation.", "Our own correction for the longest sound waves, which phono3py's mesh samples poorly, gives 7% of the conductivity.", "By the fitted force constants, the lowest optical mode at Γ is 127 cm⁻¹, moving the atoms mostly along b, with 47% of its kinetic energy on Co, 36% on S and 18% on P; and the lowest mode of the waves that double the cell, at q = (0, 0, 1/2), is 67 cm⁻¹, moving the atoms mostly along b, with 48% of its kinetic energy on Co, 27% on S and 25% on P. A mode can be low because its atoms are heavy, so these shares needn't show which atom is held most loosely.", "A separate calculation of its harmonic spectrum, by frozen waves, found no imaginary mode at its own wavevectors."]}, "run_times": {"this_property": ["Drawing of randomly displaced supercells: 2 s on 4 vCPUs (AMD EPYC).", "r²SCAN single point, 62 runs: from 13 s (72 atoms, 12 k-points) to 64 s (120 atoms, 2×2×2 k-mesh) on 16 vCPUs, summing to 33 min.", "r²SCAN DFPT permittivity and Born charges with their ground state (24 atoms, 64 k-points, further k-points of its own for the field's response): 45 s on 16 vCPUs (AMD EPYC).", "phono3py and FourPhonon, phonon Boltzmann transport with three-phonon scattering and randomly sampled four-phonon processes, after a fit of force constants to given forces (24 atoms, 405 three-phonon q-points): 7.5 min on 16 vCPUs (AMD EPYC).", "Together these used 11 vCPU-hours."]}}